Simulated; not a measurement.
{"formula": "Ba2Al2O5", "space_group": "Imma", "property": "band gap", "method": {"name": "HSE06, without phonons or spin–orbit coupling, but for the values that name the coupling", "program": "dft"}, "structure": {"cell": {"a": 5.687, "b": 14.811, "c": 5.812}, "sites": [["Ba", "8h", 0, 0.1184, 0.5072], ["Al", "4a", 0, 0, 0], ["Al", "4e", 0, 0.25, 0.0748], ["O", "4c", 0.25, 0.25, 0.25], ["O", "8g", 0.25, 0.0063, 0.25], ["O", "8h", 0, 0.1399, 0.9576]], "relaxed_in": "r²SCAN", "starting_structure": "a guess, made by putting other elements into a known structure and scaling its cell"}, "values": {"band_gap_eV": 4.17, "gap_type": "direct", "valence_top_at": "Γ", "conduction_bottom_at": "Γ", "least_direct_gap_eV": 4.17, "band_gap_with_spin_orbit_eV": 4.17}, "ground_state": {"method": "r²SCAN", "program": "dft", "energy_above_hull_meV_per_atom": 141, "band_gap_eV": 3.22, "magnetic_order": "none"}, "notes_on_the_results": {"notes": ["Spin–orbit coupling doesn't change the gap in r²SCAN on this structure, and so is taken not to change HSE06's.", "The remaining notes are on the crystal's structure and ground state.", "The crystal's relaxation began in space group Ima2 with 18 atoms in the primitive cell, and ended within 0.03 Å of the higher symmetry of space group Imma."], "on_the_method": {"known_error": "In our tests on crystals other than halides to which it gave 4 to 6 eV, HSE06 missed 14 measured band gaps by 0.4 eV on average, nearly always too narrow, and 28 edges of absorption by as much, either way."}}, "run_times": {"this_property": ["HSE06 single point with band energies (18 atoms, 32 k-points, bands at 1 k-point): 15 s on 16 vCPUs (AMD EPYC).", "r²SCAN+SOC single point with band energies (18 atoms, 36 k-points, with a search for the band edges over many further k-points): 22 s on 16 vCPUs (AMD EPYC).", "Together these used 9.9 vCPU-minutes.", "Of these, the runs added for a study of the band edges with spin–orbit coupling (methods run: r²SCAN+SOC) used 5.9 vCPU-minutes.", "A calculation may also rest on runs that weren't added for it."]}}